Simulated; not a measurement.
{"subject": "Diffusion of Ta along the Σ11 (113)[1-10] symmetric tilt boundary of Ir (fcc)", "series": ["Solutes and the host's own atoms diffusing along the Σ11 (113)[1-10] symmetric tilt boundary of Ir (fcc), in which the moving element changes", "Diffusion of Ta along grain boundaries of Ir (fcc), in which the boundary changes", "Diffusion of Ta along the Σ11 (113)[1-10] symmetric tilt boundary of metals, in which the host changes"], "method": "Plane-wave PAW r²SCAN, at a cutoff of 570 eV, with no spin–orbit coupling, zero-point energy, tunnelling or entropy. The periodic cell has 154 sites and one defect, 9.0 Å from its images. Its size is fixed, as are the atoms at its second boundary, 12.9 Å away. The perfect crystal's cell has 108 sites, and meshes that are about as dense. A learned potential proposed the defect's forms and the hops between them, some of several atoms at once, within about 4.5 Å of the boundary. An optimiser of ours then relaxed on r²SCAN's forces the forms that might be lowest, and the forms and saddles of the lowest routes, aiming at 0.03 eV/Å, on 4 k-points and with a Gaussian smearing of 0.25 eV. Those runs had no spin. It passed by those of the host's hops that the potential, corrected by the case's DFT results, put about 0.3 eV or more under their route's top. Hops in which atoms pass from site to site in a ring round the cell were left out. Each relaxed hop was traced from end to end, in steps that move no atom by more than about 1 Å, so a short one may have no points but its ends and its top. No frequencies were calculated. Each energy is a single point on 28 k-points, with a search for lower electronic states, extrapolated from a smearing of 0.15 eV. There the program solves a few k-points and interpolates to the rest, and the search's trials take a coarser mesh. The other methods are such single points on r²SCAN's deciding structures, on 28 k-points, scaled to their own volume of Ir: PBEsol (330 eV, lengths × 0.9959) and RPBE (330 eV, lengths × 1.011). Lengths, charges and moments are r²SCAN's. A route is a chain of hops that carries Ta on without end, at least partly along the named direction, and its migration barrier is its highest point over that defect's lowest form. A guest and its vacancy or extra atom travel together, within about half the cell's width, so routes on which they part are left out. Each activation energy counts from the lowest state in its own cell, so where the boundary binds the mover it can have a higher one than the crystal and still carry more. An activation energy adds the cost of forming that defect from the lowest state of Ta in the same cell, with the host's atoms taken from or given to the perfect crystal.", "known_errors": "In random cases without a gap, a second search, twice as hard and on another potential, changed the easiest direction's value by 0.03 eV on average (2% of the mean value), and by over 0.1 eV in 4 of 32, and the other direction's by 0.02 eV on average (1% of the mean value), and by over 0.1 eV in 3 of 32. In tests, mostly of metals' grain boundaries, a new search in a cell of about twice the area changed the easiest direction's value by 0.15 eV on average (8% of the mean value), and by over 0.1 eV in 7 of 12, and the other direction's by 0.13 eV on average (6% of the mean value), and by over 0.1 eV in 3 of 11. One ordered boundary or interface at 0 K isn't a real one, which is more disordered and has many routes.", "lab_check": "This sort missed its lab check, of activation energies in metals. Differences between guests in one metal were off by 0.41 eV, or 148% of their measured size. Differences between metals' self-diffusion were off by 0.50 eV, or 54% of their measured size. Most guests' measurements are of the triple product, which includes segregation, and were compared with the route's top over the guest in the perfect crystal. The median of three of our higher-energy boundaries stood for a polycrystal. Each was taken in its easiest direction, though a real polycrystal needs the harder ones too.", "clean_boundary": {"method": "r²SCAN", "crystal": "fcc", "sigma": 11, "disorientation_deg": 50.48, "energy_J_m2": 0.605, "excess_volume_A": 0.13, "work_of_separation_J_m2": 5.66, "roomiest_hole_radius_A": 2.08, "roomiest_hole_radius_in_the_bulk_A": 1.92, "repeat_in_coincidence_cells": 1, "found_by": "A search of 2,755 trials on interatomic potentials, ranked by the learned PET-MAD, varied the grains' slide, the boundary's number of atoms and its repeat, at the crystal's composition. r²SCAN relaxed the lowest candidates, and this is the lowest of those that ended soundly, or the simplest that ties with it."}, "in_the_perfect_crystal": [{"defect": "Ta on a site", "searched": {"PET-MAD": {"starts": 5, "forms": 1}, "r²SCAN": {"forms": 1}}, "forms": [{"form": "A", "Ta": {"neighbours_A": {"Ir": [2.72, 2.72, 2.72, 2.72, 2.72, 2.72, 2.72, 2.72, 2.72, 2.72, 2.72, 2.72]}, "next_atom_beyond_those_A": 3.84, "Voronoi_volume_A3": 14.2, "from_the_nearest_Ir_site_A": 0.0, "Bader_charge_e": 1.77}, "over_the_lowest_form_eV": {"r²SCAN": 0.0}}], "lowest_form_over_the_lowest_state_of_Ta_here_eV": {"r²SCAN": 0.0, "PBEsol": 0.0, "RPBE": 0.0}}, {"defect": "Ta in place of Ir, with one Ir vacancy", "searched": {"PET-MAD": {"starts": 20, "forms": 5, "paths": 15}, "r²SCAN": {"forms": 3, "paths": 2, "further_tops_looked_at": 2}}, "forms": [{"form": "A", "Ta": {"neighbours_A": {"Ir": [2.7, 2.7, 2.7, 2.7, 2.72, 2.72, 2.73, 2.74, 2.74, 2.74, 2.74, 2.78]}, "next_atom_beyond_those_A": 3.81, "Voronoi_volume_A3": 14.3, "from_the_nearest_Ir_site_A": 0.05, "Bader_charge_e": 1.78}, "emptiest_Ir_site_before_it_was_emptied": {"neighbours_A": {"Ir": [2.72, 2.72, 2.72, 2.72, 2.72, 2.72, 2.72, 2.72, 2.72, 2.72, 2.72, 2.72]}, "next_atom_beyond_those_A": 3.84, "Voronoi_volume_A3": 14.2}, "nearest_atom_to_that_site_now_A": 2.66, "Ta_to_that_A": 5.39, "over_the_lowest_form_eV": {"r²SCAN": 0.0}}, {"form": "B", "Ta": {"neighbours_A": {"Ir": [2.71, 2.71, 2.71, 2.72, 2.72, 2.72, 2.72, 2.72, 2.72, 2.72, 2.74, 2.74]}, "next_atom_beyond_those_A": 3.84, "Voronoi_volume_A3": 14.2, "from_the_nearest_Ir_site_A": 0.0, "Bader_charge_e": 1.76}, "emptiest_Ir_site_before_it_was_emptied": {"neighbours_A": {"Ir": [2.72, 2.72, 2.72, 2.72, 2.72, 2.72, 2.72, 2.72, 2.72, 2.72, 2.72, 2.72]}, "next_atom_beyond_those_A": 3.84, "Voronoi_volume_A3": 14.2}, "nearest_atom_to_that_site_now_A": 2.67, "Ta_to_that_A": 4.71, "over_the_lowest_form_eV": {"r²SCAN": 0.24}}, {"form": "C", "Ta": {"neighbours_A": {"Ir": [2.67, 2.67, 2.67, 2.67, 2.71, 2.71, 2.76, 2.76, 2.76, 2.76, 2.78]}, "next_atom_beyond_those_A": 3.74, "Voronoi_volume_A3": 15.4, "from_the_nearest_Ir_site_A": 0.09, "Bader_charge_e": 1.77}, "emptiest_Ir_site_before_it_was_emptied": {"neighbours_A": {"Ir": [2.72, 2.72, 2.72, 2.72, 2.72, 2.72, 2.72, 2.72, 2.72, 2.72, 2.72, 2.72]}, "next_atom_beyond_those_A": 3.84, "Voronoi_volume_A3": 14.2}, "nearest_atom_to_that_site_now_A": 2.63, "Ta_to_that_A": 2.63, "over_the_lowest_form_eV": {"r²SCAN": 0.24}}], "lowest_form_over_the_lowest_state_of_Ta_here_eV": {"r²SCAN": 1.54, "PBEsol": 1.79, "RPBE": 1.46}, "main_hops": [{"hop": 1, "between_forms": ["C", "C"], "atoms_that_move_A": [["Ta", 2.54]], "Ta_at_the_top": {"neighbours_A": {"Ir": [2.49, 2.49, 2.49, 2.49, 2.95, 2.95, 2.95, 2.95]}, "next_atom_beyond_those_A": 3.58, "Voronoi_volume_A3": 17.9, "Bader_charge_e": 1.77}, "top_over_its_two_ends_eV": {"r²SCAN": [2.39, 2.39]}, "top_over_the_lowest_form_eV": {"r²SCAN": 2.62}}, {"hop": 2, "between_forms": ["C", "B"], "atoms_that_move_A": [["Ir", 2.66]], "Ir_at_the_top": {"neighbours_A": {"Ir": [2.49, 2.49, 2.49, 2.5, 2.86, 2.91, 2.91, 2.96]}, "next_atom_beyond_those_A": 3.53, "Voronoi_volume_A3": 17.8, "Bader_charge_e": 0.06}, "top_over_its_two_ends_eV": {"r²SCAN": [2.6, 2.6]}, "top_over_the_lowest_form_eV": {"r²SCAN": 2.84}}], "lowest_route_in_any_direction": {"hops_in_a_repeat": 7, "repeat_A": 2.72, "highest_hop": 2, "migration_barrier_eV": {"r²SCAN": 2.84, "PBEsol": 2.95, "RPBE": 2.65}}}, {"defect": "Ta as an interstitial, or on a site beside an interstitial Ir atom", "not_calculated": "The learned potential put this defect's forms, and any routes that it found, over 1 eV above another's."}], "at_the_boundary": [{"defect": "Ta on a site", "searched": {"PET-MAD": {"starts": 20, "forms": 4}, "r²SCAN": {"forms": 4}}, "forms": [{"form": "A", "Ta": {"height_A": 0.0, "neighbours_A": {"Ir": [2.73, 2.73, 2.73, 2.73, 2.73, 2.74, 2.76, 2.77, 2.78, 2.79, 2.79, 2.79]}, "next_atom_beyond_those_A": 3.86, "Voronoi_volume_A3": 15.1, "from_the_nearest_Ir_site_A": 0.04, "Bader_charge_e": 1.77}, "over_the_lowest_form_eV": {"r²SCAN": 0.0}}, {"form": "B", "Ta": {"height_A": 2.32, "neighbours_A": {"Ir": [2.66, 2.67, 2.67, 2.72, 2.72, 2.74, 2.74, 2.75, 2.75, 2.76, 2.76, 2.76]}, "next_atom_beyond_those_A": 3.8, "Voronoi_volume_A3": 14.3, "from_the_nearest_Ir_site_A": 0.02, "Bader_charge_e": 1.76}, "over_the_lowest_form_eV": {"r²SCAN": 0.02}}], "lowest_form_over_the_lowest_state_of_Ta_here_eV": {"r²SCAN": 0.0, "PBEsol": 0.0, "RPBE": 0.0}}, {"defect": "Ta in place of Ir, with one Ir vacancy", "searched": {"PET-MAD": {"starts": 103, "forms": 84, "paths": 286}, "r²SCAN": {"forms": 16, "paths": 11, "further_tops_looked_at": 3}}, "forms": [{"form": "A", "Ta": {"height_A": 1.01, "neighbours_A": {"Ir": [2.69, 2.69, 2.71, 2.72, 2.72, 2.76, 2.76, 2.78, 2.85, 2.86]}, "next_atom_beyond_those_A": 3.53, "Voronoi_volume_A3": 17.4, "from_the_nearest_Ir_site_A": 0.28, "Bader_charge_e": 1.79}, "emptiest_Ir_site_before_it_was_emptied": {"height_A": 1.29, "neighbours_A": {"Ir": [2.58, 2.67, 2.67, 2.67, 2.67, 2.68, 2.72, 2.72, 2.76, 2.76, 2.8]}, "next_atom_beyond_those_A": 3.75, "Voronoi_volume_A3": 14.6}, "nearest_atom_to_that_site_now_A": 2.3, "Ta_to_that_A": 2.3, "over_the_lowest_form_eV": {"r²SCAN": 0.0}}, {"form": "B", "Ta": {"height_A": 1.24, "neighbours_A": {"Ir": [2.55, 2.69, 2.69, 2.69, 2.7, 2.71, 2.72, 2.74, 2.76, 2.79, 2.79]}, "next_atom_beyond_those_A": 3.7, "Voronoi_volume_A3": 14.7, "from_the_nearest_Ir_site_A": 0.06, "Bader_charge_e": 1.76}, "emptiest_Ir_site_before_it_was_emptied": {"height_A": 1.29, "neighbours_A": {"Ir": [2.58, 2.67, 2.67, 2.67, 2.67, 2.68, 2.72, 2.72, 2.76, 2.76, 2.8]}, "next_atom_beyond_those_A": 3.75, "Voronoi_volume_A3": 14.6}, "nearest_atom_to_that_site_now_A": 2.5, "Ta_to_that_A": 5.99, "over_the_lowest_form_eV": {"r²SCAN": 0.25}}, {"form": "C", "Ta": {"height_A": 1.26, "neighbours_A": {"Ir": [2.55, 2.63, 2.65, 2.67, 2.72, 2.72, 2.73, 2.79, 2.79, 2.81]}, "next_atom_beyond_those_A": 3.59, "Voronoi_volume_A3": 16.0, "from_the_nearest_Ir_site_A": 0.1, "Bader_charge_e": 1.77}, "emptiest_Ir_site_before_it_was_emptied": {"height_A": 1.29, "neighbours_A": {"Ir": [2.58, 2.67, 2.67, 2.67, 2.67, 2.68, 2.72, 2.72, 2.76, 2.76, 2.8]}, "next_atom_beyond_those_A": 3.75, "Voronoi_volume_A3": 14.6}, "nearest_atom_to_that_site_now_A": 2.49, "Ta_to_that_A": 2.63, "over_the_lowest_form_eV": {"r²SCAN": 0.26}}, {"form": "D", "Ta": {"height_A": 0.03, "neighbours_A": {"Ir": [2.67, 2.69, 2.72, 2.72, 2.73, 2.76, 2.77, 2.78, 2.79, 2.79, 2.79]}, "next_atom_beyond_those_A": 3.84, "Voronoi_volume_A3": 15.8, "from_the_nearest_Ir_site_A": 0.05, "Bader_charge_e": 1.76}, "emptiest_Ir_site_before_it_was_emptied": {"height_A": 1.29, "neighbours_A": {"Ir": [2.58, 2.67, 2.67, 2.67, 2.67, 2.68, 2.72, 2.72, 2.76, 2.76, 2.8]}, "next_atom_beyond_those_A": 3.75, "Voronoi_volume_A3": 14.6}, "nearest_atom_to_that_site_now_A": 2.51, "Ta_to_that_A": 2.73, "over_the_lowest_form_eV": {"r²SCAN": 0.32}}, {"form": "E", "Ta": {"height_A": 1.21, "neighbours_A": {"Ir": [2.53, 2.66, 2.69, 2.69, 2.71, 2.73, 2.73, 2.74, 2.77, 2.82]}, "next_atom_beyond_those_A": 3.6, "Voronoi_volume_A3": 16.0, "from_the_nearest_Ir_site_A": 0.11, "Bader_charge_e": 1.76}, "emptiest_Ir_site_before_it_was_emptied": {"height_A": 0.0, "neighbours_A": {"Ir": [2.72, 2.72, 2.74, 2.74, 2.74, 2.74, 2.76, 2.76, 2.76, 2.76, 2.8, 2.8]}, "next_atom_beyond_those_A": 3.9, "Voronoi_volume_A3": 15.0}, "nearest_atom_to_that_site_now_A": 2.66, "Ta_to_that_A": 2.66, "over_the_lowest_form_eV": {"r²SCAN": 0.58}}, {"form": "F", "Ta": {"height_A": 1.22, "neighbours_A": {"Ir": [2.55, 2.68, 2.69, 2.7, 2.71, 2.71, 2.72, 2.73, 2.74, 2.77, 2.8]}, "next_atom_beyond_those_A": 3.71, "Voronoi_volume_A3": 14.7, "from_the_nearest_Ir_site_A": 0.08, "Bader_charge_e": 1.76}, "emptiest_Ir_site_before_it_was_emptied": {"height_A": 1.29, "neighbours_A": {"Ir": [2.58, 2.67, 2.67, 2.67, 2.67, 2.68, 2.72, 2.72, 2.76, 2.76, 2.8]}, "next_atom_beyond_those_A": 3.75, "Voronoi_volume_A3": 14.6}, "nearest_atom_to_that_site_now_A": 1.43, "Ta_to_that_A": 3.69, "host_atoms_well_off_their_sites": 1, "over_the_lowest_form_eV": {"r²SCAN": 1.31}}], "lowest_form_over_the_lowest_state_of_Ta_here_eV": {"r²SCAN": 1.3, "PBEsol": 1.51, "RPBE": 1.25}, "main_hops": [{"hop": 1, "between_forms": ["C", "C"], "atoms_that_move_A": [["Ta", 2.54]], "Ta_at_the_top": {"height_A": 1.02, "neighbours_A": {"Ir": [2.5, 2.55, 2.59, 2.6, 2.61, 2.84, 2.85, 3.1, 3.1]}, "next_atom_beyond_those_A": 3.57, "Voronoi_volume_A3": 17.5, "Bader_charge_e": 1.78}, "top_over_its_two_ends_eV": {"r²SCAN": [1.0, 1.0]}, "top_over_the_lowest_form_eV": {"r²SCAN": 1.26}}, {"hop": 2, "between_forms": ["C", "one that isn't listed"], "atoms_that_move_A": [["Ir", 2.64]], "Ir_at_the_top": {"height_A": 1.04, "neighbours_A": {"Ir": [2.48, 2.54, 2.57, 2.6, 2.69, 2.73, 2.93, 3.02]}, "next_atom_beyond_those_A": 3.3, "Voronoi_volume_A3": 17.3, "Bader_charge_e": 0.06}, "top_over_the_lowest_form_eV": {"r²SCAN": 1.39}}, {"hop": 3, "between_forms": ["one that isn't listed", "F"], "atoms_that_move_A": [["Ir", 1.4]], "Ir_at_the_top": {"height_A": 1.04, "neighbours_A": {"Ir": [2.48, 2.54, 2.57, 2.6, 2.69, 2.75, 2.91, 3.05]}, "next_atom_beyond_those_A": 3.28, "Voronoi_volume_A3": 17.3, "Bader_charge_e": 0.05}, "top_over_the_lowest_form_eV": {"r²SCAN": 1.41}}, {"hop": 4, "between_forms": ["A", "one that isn't listed"], "atoms_that_move_A": [["Ir", 2.65]], "Ir_at_the_top": {"height_A": 1.09, "neighbours_A": {"Ir": [2.49, 2.58, 2.61, 2.75, 2.8, 2.83], "Ta": [2.51]}, "next_atom_beyond_those_A": 3.16, "Voronoi_volume_A3": 17.3, "Bader_charge_e": -0.17}, "top_over_the_lowest_form_eV": {"r²SCAN": 1.41}}, {"hop": 5, "between_forms": ["F", "B"], "atoms_that_move_A": [["Ir", 1.43]], "Ir_at_the_top": {"height_A": 1.04, "neighbours_A": {"Ir": [2.48, 2.54, 2.57, 2.6, 2.68, 2.76, 2.91, 3.05]}, "next_atom_beyond_those_A": 3.28, "Voronoi_volume_A3": 17.3, "Bader_charge_e": 0.06}, "top_over_its_two_ends_eV": {"r²SCAN": [0.12, 1.18]}, "top_over_the_lowest_form_eV": {"r²SCAN": 1.43}}, {"hop": 6, "between_forms": ["D", "E"], "atoms_that_move_A": [["Ta", 2.63]], "Ta_at_the_top": {"height_A": 0.71, "neighbours_A": {"Ir": [2.44, 2.48, 2.49, 2.59, 2.84, 2.86, 2.86]}, "next_atom_beyond_those_A": 3.43, "Voronoi_volume_A3": 18.3, "Bader_charge_e": 1.76}, "top_over_its_two_ends_eV": {"r²SCAN": [2.31, 2.05]}, "top_over_the_lowest_form_eV": {"r²SCAN": 2.64}}], "lowest_route_along_[1-10]": {"hops_in_a_repeat": 11, "repeat_A": {"[1-10]": 2.72, "[33-2]": 0.0}, "highest_hop": 5, "migration_barrier_eV": {"r²SCAN": 1.43, "PBEsol": 1.5, "RPBE": 1.31}}, "lowest_route_along_[33-2]": {"hops_in_a_repeat": 15, "repeat_A": {"[1-10]": 1.36, "[33-2]": 4.51}, "highest_hop": 6, "migration_barrier_eV": {"r²SCAN": 2.64, "PBEsol": 2.72, "RPBE": 2.44}}}, {"defect": "Ta as an interstitial, or on a site beside an interstitial Ir atom", "not_calculated": "The learned potential put this defect's forms, and any routes that it found, over 1 eV above another's."}], "result": {"in the perfect crystal": {"carried_in_r²SCAN_by": "Ta in place of Ir, with one Ir vacancy", "activation_energy_eV": {"r²SCAN": 4.38, "PBEsol": 4.73, "RPBE": 4.11}}, "along [1-10]": {"carried_in_r²SCAN_by": "Ta in place of Ir, with one Ir vacancy", "activation_energy_eV": {"r²SCAN": 2.73, "PBEsol": 3.01, "RPBE": 2.56}}, "along [33-2]": {"carried_in_r²SCAN_by": "Ta in place of Ir, with one Ir vacancy", "activation_energy_eV": {"r²SCAN": 3.93, "PBEsol": 4.23, "RPBE": 3.69}}, "segregation_energy_eV_negative_if_bound": {"r²SCAN": -0.06, "PBEsol": -0.1, "RPBE": -0.08}, "easiest_top_over_the_lowest_state_in_the_perfect_crystal_eV": {"r²SCAN": 2.66, "PBEsol": 2.9, "RPBE": 2.48}, "easiest_direction_less_the_perfect_crystal_eV": {"r²SCAN": -1.65, "PBEsol": -1.73, "RPBE": -1.55}, "agreement": "The methods agree on the sign. In r²SCAN, PBEsol and RPBE the activation energy is lower along the boundary. They span 0.18 eV, or 10% of the largest.", "with_the_segregation_energy_counted": {"about": "That difference plus the segregation energy is the change in the activation energy of the flux of Ta, while it's dilute and in equilibrium with the perfect crystal. A strongly bound one soon fills its sites, and then gains less.", "easiest_direction_less_the_perfect_crystal_eV": {"r²SCAN": -1.72, "PBEsol": -1.83, "RPBE": -1.63}, "agreement": "The methods agree on the sign. In r²SCAN, PBEsol and RPBE that flux has a lower activation energy along the boundary. They span 0.20 eV, or 11% of the largest."}, "log10_rates": {"about": "The common logarithm of (kT/h) exp(−E/kT), per second, with that activation energy as E. The prefactor is assumed, and entropies and correlation are left out, so it may be off by a few powers of ten.", "at_100_C": {"easiest direction": {"r²SCAN": -24.0, "PBEsol": -27.8, "RPBE": -21.7, "spread": 6.1}, "perfect crystal": {"r²SCAN": -46.3, "PBEsol": -51.0, "RPBE": -42.6, "spread": 8.4}}, "at_400_C": {"easiest direction": {"r²SCAN": -7.3, "PBEsol": -9.4, "RPBE": -6.0, "spread": 3.4}, "perfect crystal": {"r²SCAN": -19.6, "PBEsol": -22.3, "RPBE": -17.6, "spread": 4.7}}}}, "structures": {"of": "Ta in place of Ir, with one Ir vacancy, at the boundary, relaxed in r²SCAN", "cell_A": [[9.5158, -4.5086, 0.0], [0.0, 9.0173, 0.0], [0.0, 0.0, 25.7641]], "boundary_at_z_A": 12.88, "symbols": "Ir Ir Ir Ir Ir Ir Ir Ir Ir Ir Ir Ir Ir Ir Ir Ir Ir Ir Ir Ir Ir Ir Ir Ir Ir Ir Ir Ir Ir Ir Ir Ir Ir Ir Ir Ir Ir Ir Ir Ir Ir Ir Ir Ir Ir Ir Ir Ir Ir Ir Ir Ir Ir Ir Ir Ir Ir Ir Ir Ir Ir Ir Ir Ir Ir Ir Ir Ir Ir Ir Ir Ir Ir Ir Ir Ir Ir Ir Ir Ir Ir Ir Ir Ir Ir Ir Ir Ir Ir Ir Ir Ir Ir Ir Ir Ir Ir Ir Ir Ir Ir Ir Ir Ir Ir Ir Ir Ir Ir Ir Ir Ir Ir Ir Ir Ir Ir Ir Ir Ir Ir Ir Ir Ir Ir Ir Ir Ir Ir Ir Ir Ir Ir Ir Ir Ir Ir Ir Ir Ir Ir Ir Ir Ir Ir Ir Ir Ir Ir Ir Ir Ir Ta", "lowest_form_A": [[0.68, 2.23, 0.0], [2.04, 0.2, 1.29], [2.04, 0.2, 24.47], [2.04, 6.74, 0.0], [3.4, 4.71, 1.29], [3.4, 4.71, 24.47], [3.4, 2.23, 0.0], [4.76, 0.2, 1.29], [4.76, 0.2, 24.47], [4.76, 6.74, 0.0], [6.12, 4.71, 1.29], [6.12, 4.71, 24.47], [6.12, 2.23, 0.0], [7.48, 0.2, 1.29], [7.48, 0.2, 24.47], [7.48, 6.74, 0.0], [8.84, 4.71, 1.29], [8.84, 4.71, 24.47], [8.84, 2.23, 0.0], [10.2, 0.2, 1.29], [10.2, 0.2, 24.47], [2.04, 2.67, 2.35], [0.68, 0.62, 3.56], [3.39, 3.07, 4.7], [2.04, 1.03, 5.88], [2.04, 3.49, 7.05], [0.69, 1.45, 8.2], [3.37, 3.9, 9.38], [2.04, 1.86, 10.59], [3.44, 2.27, 12.89], [2.04, 1.86, 15.2], [3.37, 3.9, 16.41], [0.68, 1.44, 17.57], [2.04, 3.48, 18.73], [2.04, 1.02, 19.89], [3.4, 3.07, 21.07], [0.68, 0.62, 22.2], [2.04, 2.67, 23.42], [3.4, 7.18, 2.35], [2.04, 5.13, 3.56], [4.76, 7.58, 4.7], [3.4, 5.53, 5.88], [3.4, 7.99, 7.02], [2.04, 5.95, 8.21], [4.76, 8.42, 9.32], [3.39, 6.34, 10.56], [3.4, 8.81, 11.59], [4.74, 6.77, 12.9], [3.41, 8.82, 14.18], [3.38, 6.32, 15.21], [4.75, 8.39, 16.43], [2.04, 5.95, 17.54], [3.4, 7.99, 18.74], [3.4, 5.53, 19.89], [4.76, 7.58, 21.06], [2.04, 5.13, 22.2], [3.4, 7.18, 23.42], [4.76, 2.67, 2.34], [3.4, 0.62, 3.56], [6.11, 3.07, 4.7], [4.76, 1.03, 5.87], [4.77, 3.48, 7.01], [3.39, 1.45, 8.2], [6.11, 3.9, 9.34], [4.75, 1.84, 10.54], [4.75, 4.29, 11.61], [6.13, 2.28, 12.89], [4.72, 4.3, 14.18], [4.74, 1.87, 15.22], [6.11, 3.89, 16.43], [3.39, 1.44, 17.57], [4.76, 3.48, 18.73], [4.76, 1.02, 19.9], [6.11, 3.07, 21.05], [3.4, 0.62, 22.2], [4.76, 2.67, 23.42], [6.12, 7.18, 2.35], [4.76, 5.13, 3.56], [7.48, 7.58, 4.7], [6.12, 5.53, 5.87], [6.12, 7.99, 7.02], [4.75, 5.94, 8.2], [7.48, 8.4, 9.34], [6.12, 6.34, 10.55], [6.09, 8.81, 11.6], [7.47, 6.78, 12.89], [6.12, 8.82, 14.18], [6.12, 6.34, 15.22], [7.49, 8.4, 16.43], [4.76, 5.94, 17.57], [6.12, 7.99, 18.74], [6.12, 5.53, 19.89], [7.49, 7.58, 21.05], [4.76, 5.13, 22.2], [6.12, 7.18, 23.42], [7.48, 2.67, 2.35], [6.12, 0.62, 3.56], [8.84, 3.07, 4.7], [7.48, 1.02, 5.87], [7.48, 3.48, 7.02], [6.12, 1.44, 8.2], [8.84, 3.91, 9.32], [7.48, 1.84, 10.55], [7.5, 4.3, 11.6], [8.85, 2.26, 12.9], [7.48, 4.31, 14.18], [7.48, 1.84, 15.22], [8.85, 3.88, 16.43], [6.11, 1.42, 17.56], [7.48, 3.48, 18.74], [7.48, 1.02, 19.89], [8.84, 3.07, 21.06], [6.12, 0.62, 22.2], [7.48, 2.67, 23.42], [8.84, 7.18, 2.34], [7.48, 5.13, 3.56], [10.2, 7.58, 4.7], [8.84, 5.54, 5.87], [8.83, 7.99, 7.02], [7.48, 5.94, 8.2], [10.22, 8.41, 9.38], [8.84, 6.35, 10.54], [8.85, 8.79, 11.61], [10.16, 6.78, 12.89], [8.88, 8.81, 14.18], [8.86, 6.37, 15.22], [10.22, 8.4, 16.41], [7.48, 5.94, 17.56], [8.84, 7.99, 18.73], [8.84, 5.53, 19.9], [10.2, 7.58, 21.07], [7.48, 5.13, 22.2], [8.84, 7.18, 23.42], [10.2, 2.67, 2.35], [8.84, 0.62, 3.56], [11.56, 3.07, 4.7], [10.2, 1.02, 5.88], [10.19, 3.48, 7.02], [8.84, 1.43, 8.2], [11.56, 3.87, 9.33], [10.2, 1.83, 10.56], [10.2, 4.3, 11.59], [11.56, 2.33, 12.88], [10.2, 4.31, 14.18], [10.22, 1.81, 15.21], [11.56, 3.9, 16.42], [8.84, 1.43, 17.57], [10.2, 3.48, 18.74], [10.2, 1.02, 19.89], [11.56, 3.07, 21.06], [8.84, 0.62, 22.2], [10.2, 2.67, 23.42], [2.04, 4.32, 11.87]], "top_of_the_easiest_route_A": [[0.68, 2.23, 0.0], [2.04, 0.2, 1.29], [2.04, 0.2, 24.47], [2.04, 6.74, 0.0], [3.4, 4.71, 1.29], [3.4, 4.71, 24.47], [3.4, 2.23, 0.0], [4.76, 0.2, 1.29], [4.76, 0.2, 24.47], [4.76, 6.74, 0.0], [6.12, 4.71, 1.29], [6.12, 4.71, 24.47], [6.12, 2.23, 0.0], [7.48, 0.2, 1.29], [7.48, 0.2, 24.47], [7.48, 6.74, 0.0], [8.84, 4.71, 1.29], [8.84, 4.71, 24.47], [8.84, 2.23, 0.0], [10.2, 0.2, 1.29], [10.2, 0.2, 24.47], [2.04, 2.66, 2.34], [0.67, 0.61, 3.56], [3.39, 3.06, 4.7], [2.03, 1.01, 5.87], [2.02, 3.46, 7.02], [0.66, 1.41, 8.2], [3.36, 3.86, 9.32], [2.02, 1.81, 10.55], [3.41, 2.25, 12.87], [2.05, 4.35, 14.2], [2.08, 1.88, 15.2], [3.44, 3.92, 16.44], [0.71, 1.44, 17.57], [2.06, 3.51, 18.74], [2.06, 1.04, 19.89], [3.42, 3.09, 21.06], [0.69, 0.63, 22.2], [2.04, 2.68, 23.42], [3.4, 7.17, 2.35], [2.03, 5.12, 3.56], [4.75, 7.56, 4.7], [3.39, 5.51, 5.87], [3.38, 7.96, 7.02], [2.02, 5.92, 8.2], [4.74, 8.39, 9.31], [3.39, 6.31, 10.55], [3.38, 8.78, 11.6], [4.77, 6.72, 12.91], [3.42, 8.84, 14.18], [3.42, 6.34, 15.23], [4.78, 8.45, 16.43], [2.04, 5.96, 17.57], [3.41, 8.02, 18.75], [3.41, 5.55, 19.9], [4.77, 7.59, 21.07], [2.04, 5.14, 22.21], [3.4, 7.18, 23.42], [4.76, 2.66, 2.34], [3.39, 0.61, 3.56], [6.11, 3.06, 4.7], [4.75, 1.01, 5.87], [4.77, 3.46, 7.01], [3.38, 1.41, 8.19], [6.09, 3.86, 9.35], [4.73, 1.8, 10.53], [4.73, 4.24, 11.61], [6.16, 2.15, 12.82], [4.8, 1.98, 15.16], [6.16, 3.93, 16.44], [3.42, 1.46, 17.56], [4.77, 3.51, 18.74], [4.77, 1.05, 19.9], [6.13, 3.08, 21.07], [3.4, 0.63, 22.21], [4.76, 2.68, 23.42], [6.12, 7.17, 2.35], [4.75, 5.12, 3.56], [7.47, 7.56, 4.7], [6.11, 5.52, 5.87], [6.1, 7.96, 7.02], [4.74, 5.92, 8.2], [7.46, 8.37, 9.33], [6.11, 6.3, 10.55], [6.06, 8.75, 11.59], [7.46, 6.75, 12.91], [6.14, 8.85, 14.17], [6.15, 6.44, 15.32], [7.5, 8.46, 16.44], [4.76, 5.98, 17.57], [6.13, 8.02, 18.75], [6.13, 5.55, 19.9], [7.49, 7.59, 21.07], [4.76, 5.14, 22.2], [6.12, 7.18, 23.43], [7.47, 2.67, 2.35], [6.11, 0.61, 3.56], [8.83, 3.06, 4.7], [7.47, 1.01, 5.87], [7.46, 3.46, 7.04], [6.11, 1.41, 8.19], [8.8, 3.88, 9.35], [7.47, 1.8, 10.56], [7.45, 4.26, 11.76], [8.86, 2.27, 12.9], [5.75, 4.43, 13.93], [7.48, 1.91, 15.2], [8.84, 3.93, 16.42], [6.13, 1.49, 17.58], [7.49, 3.51, 18.74], [7.48, 1.05, 19.9], [8.84, 3.09, 21.07], [6.12, 0.63, 22.21], [7.48, 2.67, 23.42], [8.84, 7.17, 2.34], [7.47, 5.12, 3.56], [10.19, 7.56, 4.7], [8.83, 5.51, 5.87], [8.8, 7.96, 7.0], [7.46, 5.92, 8.21], [10.19, 8.36, 9.34], [8.82, 6.31, 10.56], [8.82, 8.75, 11.6], [10.15, 6.74, 12.9], [8.85, 8.84, 14.17], [8.86, 6.36, 15.24], [10.19, 8.41, 16.46], [7.5, 5.99, 17.56], [8.85, 8.02, 18.75], [8.85, 5.55, 19.9], [10.22, 7.6, 21.06], [7.48, 5.14, 22.2], [8.84, 7.18, 23.42], [10.2, 2.66, 2.34], [8.83, 0.61, 3.56], [11.54, 3.06, 4.7], [10.18, 1.0, 5.87], [10.17, 3.46, 7.03], [8.83, 1.41, 8.2], [11.54, 3.83, 9.34], [10.17, 1.81, 10.56], [10.17, 4.27, 11.62], [11.57, 2.26, 12.91], [10.19, 4.32, 14.2], [10.19, 1.88, 15.23], [11.58, 3.91, 16.43], [8.85, 1.48, 17.58], [10.21, 3.51, 18.74], [10.2, 1.04, 19.9], [11.56, 3.09, 21.06], [8.84, 0.63, 22.2], [10.2, 2.68, 23.42], [2.03, 4.27, 11.65]]}, "run_times": ["search for forms and paths on the learned potential PET-MAD, 13 runs (107 to 154 atoms): 2 to 3,888 s each on 8 vCPUs (AMD EPYC, Intel Xeon).", "search for forms and paths on the learned potential PET-MAD, 2 runs (153 to 155 atoms): 1,344 to 5,685 s each on 16 vCPUs (AMD EPYC, Intel Xeon).", "force constants on the learned potential PET-MAD, from which DFT's optimiser starts, 11 runs (153 to 154 atoms): 44 to 228 s each on 8 vCPUs (AMD EPYC, Intel Xeon).", "r²SCAN relaxations of forms, paths and saddles in the DFT code, 13 runs (153 to 154 atoms): 15 to 116 s each on one H100.", "r²SCAN single point, with a search for lower electronic states, in the DFT code, 20 runs (107 to 154 atoms): 42 to 99 s each on one H100.", "PBEsol stresses of the perfect crystal, for its lattice, in the DFT code (1 atoms): 5 s on 16 vCPUs (AMD EPYC).", "PBEsol single point, with a search for lower electronic states, in the DFT code, 6 runs (153 to 154 atoms): 25 to 30 s each on one H100.", "RPBE stresses of the perfect crystal, for its lattice, in the DFT code (1 atoms): 5 s on 16 vCPUs (AMD EPYC).", "RPBE single point, with a search for lower electronic states, in the DFT code, 6 runs (153 to 154 atoms): 25 to 43 s each on one H100.", "r²SCAN single point, with a search for lower electronic states, in the DFT code, 2 runs (108 to 154 atoms): 49 to 67 s each on one H200.", "PBEsol single point, with a search for lower electronic states, in the DFT code (154 atoms): 23 s on one H200.", "RPBE single point, with a search for lower electronic states, in the DFT code (154 atoms): 34 s on one H200.", "r²SCAN relaxations of forms, paths and saddles in the DFT code, 6 runs (107 to 108 atoms): 319 to 1,277 s each on 8 vCPUs (AMD EPYC 9755, Intel Xeon).", "PBEsol single point, with a search for lower electronic states, in the DFT code, 4 runs (107 to 108 atoms): 190 to 259 s each on 8 vCPUs (AMD EPYC, AMD EPYC 9755).", "RPBE single point, with a search for lower electronic states, in the DFT code, 4 runs (107 to 108 atoms): 258 to 408 s each on 8 vCPUs (AMD EPYC, AMD EPYC 9755)."]}